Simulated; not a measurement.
{"property": "nucleation of a metal on a surface: a small cluster, flat against heaped", "metal": "W", "atoms": 6, "substrate": "bare TiN(111), ending in Ti", "series": ["W clusters on bare TiN(111), ending in Ti, by the number of atoms", "Clusters of 6 atoms on bare TiN(111), ending in Ti, by the metal", "Clusters of 6 W atoms, by the substrate"], "slab": "The slab was cut from the bulk crystal, with 7 atomic layers, of which 4 are Ti. The lowest 3 are held at the bulk's places. A held layer of O covers its back. Its cell has 96 atoms. This slab's lowest state is magnetic in r²SCAN+rVV10, and more weakly so in RPBE, which wasn't checked against a measurement.", "method": "Plane-wave PAW DFT, with a dipole correction, a 3×3 k-mesh and 0.15 eV of Gaussian smearing, from which the energies are extrapolated to none. PBEsol (cutoff 510 eV) chose the structures. r²SCAN+rVV10 (570 eV) and RPBE (510 eV) relaxed those again wherever they give a value, with no wider search. All are on r²SCAN+rVV10's lattice. In the DFT code each final energy had a search for lower electronic states with collinear spins, which doesn't try every magnetic order. There is no spin–orbit, zero-point or thermal term, and no vibrations were calculated. The free atom is in each method's lowest state, which needn't be the real atom's.", "search": "The learned potentials PET-MAD-S v1.6.0 and PET-OMat-S v1.0.0 (with D3) and a third one relaxed 490 random, grown and altered starts, and any that split or came within 4.3 Å of its periodic image was dropped. PBEsol at 450 eV on a 2×2 k-mesh shifted off Γ began to relax 21 of their low structures, and went on with 7, of which 3 had the full settings. A potential also chose some of the relaxations' steps, but every structure here ends on DFT's own forces (at most 0.06 eV/Å, or 0.08 in the other relaxed methods).", "definitions": "A cluster is heaped if an atom sits on top of others, or stands over 1.2 Å above one and clearly further from the slab, so an upright one counts. Any other is called flat, and can be tilted, puckered or even three-dimensional. Either may be a saddle. One under which a bond of the slab has parted counts apart, as reacted. Reactions, alloying and defects weren't searched for. But for their difference, the energies are of the lower of flat and heaped, and a positive binding is a gain.", "known_errors": "This method missed our own marks against measurements. In r²SCAN+rVV10, dimers' binding on metals had a median error of 47% (0.09 eV; always guessing the measured median gives 34%), too strong in 6 of 14, with the right sign in 10 of 11 changes over 0.1 eV. Lone atoms' binding, nearly all on metals, had a median error of 26% (0.53 eV; always guessing the measured median gives 15%), too strong in 21 of 26, with the right sign in 48 of 62 changes over 0.1 eV. Whether the flat cluster of six is the lower gave the observed wetting in 50 of 59 pairs, and wrongly said 'wets' in 9 and 'does not wet' in 0, while guessing that metals alone are wetted gets 50. No nitride, silica or passivated face was among these. A search of twice the effort from another seed, on 25 random pairs of this sort, ended over 0.1 eV lower for 8 of 129 structures and as much higher for 1 (by at most 1.2 eV, or 11% of that one's binding against free atoms). It found 6 forms that the first hadn't, and missed 3. With a denser mesh (and a metal one layer thicker) or a wider sheet, the binding per atom of 12 clusters of four against free atoms moved by at most 0.09 eV (2%). Heaped less flat moved by at most 0.11 eV (10% of its mean size), but for one case whose new search missed the lowest heap, by 2.0 eV.", "doubts": ["Some of these results are doubtful; see the notes after them."], "energies_eV": {"heaped less flat, for the whole cluster (positive if flat is lower)": {"PBEsol": 0.89, "r²SCAN+rVV10": 0.91, "RPBE": 0.89}, "binding per atom, against lone adatoms": {"PBEsol": 1.41, "r²SCAN+rVV10": 1.38, "RPBE": 1.3}, "binding of the last atom, against a lone adatom": {"PBEsol": 1.87, "r²SCAN+rVV10": 1.89, "RPBE": 1.76}, "energy per atom over the bulk metal": {"PBEsol": 1.45, "r²SCAN+rVV10": 1.57, "RPBE": 1.27}, "binding per atom, against free atoms": {"PBEsol": 7.69, "r²SCAN+rVV10": 6.79, "RPBE": 6.39}, "binding against two clusters, of 4 and 2 atoms": {"PBEsol": 1.48, "r²SCAN+rVV10": 1.51, "RPBE": 1.38}, "binding against two clusters, of 3 and 3 atoms": {"PBEsol": 1.87, "r²SCAN+rVV10": 1.89, "RPBE": 1.62}}, "agreement_on_the_sign": {"heaped less flat, for the whole cluster (positive if flat is lower)": "all 3 methods agree", "binding per atom, against lone adatoms": "all 3 methods agree"}, "structures_in_PBEsol": {"surface_cell_ang": [[10.35, 0.0], [-5.17, 8.96]], "flat": {"shape": "planar", "raised_atoms": 0, "distances_between_neighbours_ang": [2.36, 2.39, 2.45, 2.55, 2.56, 2.58, 2.61, 2.88, 2.92], "each_atom's_nearest_in_the_slab_ang": ["Ti 2.58, Ti 2.83", "Ti 2.78, Ti 2.90, Ti 2.92", "Ti 2.56, Ti 2.60", "Ti 2.61, Ti 2.78, Ti 2.96", "Ti 2.76, Ti 2.85, Ti 2.86", "Ti 2.49, Ti 2.77"], "heights_over_the_clean_slab's_highest_atom_but_H_ang": [2.17, 2.27, 2.14, 2.2, 2.27, 2.15], "largest_move_of_a_slab_atom_but_H_ang": 0.12, "bader_charge_e": -3.22, "atoms'_Hirshfeld_moments_muB": [0.0, 0.0, 0.0, 0.0, 0.0, 0.0], "moment_of_the_cell_muB": 0.0, "work_function_eV": 3.9, "binding_within_the_cluster_lifted_off_and_frozen_eV": 25.62, "binding_of_that_frozen_cluster_to_the_slab_eV": 20.54, "distance_to_its_periodic_image_ang": 5.5, "atoms_from_its_middle_ang": ["W -1.60 0.76 -0.03", "W 0.61 -0.30 0.07", "W 0.25 -2.81 -0.06", "W 0.22 2.56 0.00", "W -1.88 -1.81 0.07", "W 2.41 1.60 -0.05"], "nearest_slab_atoms_ang": ["Ti 1.39 1.02 -2.25", "Ti 1.38 -1.97 -2.20", "Ti -1.13 -0.49 -2.23", "Ti -1.15 -3.43 -2.17", "Ti -1.14 2.48 -2.22", "Ti 3.94 2.49 -2.18", "Ti 1.42 3.93 -2.10", "Ti -3.67 -1.96 -2.15", "Ti -3.71 1.02 -2.17", "Ti 1.41 -4.95 -2.18", "Ti 3.95 -0.43 -2.13"]}, "heaped": {"shape": "three-dimensional", "raised_atoms": 1, "distances_between_neighbours_ang": [2.4, 2.46, 2.46, 2.5, 2.55, 2.58, 2.59, 2.6, 2.8, 2.89], "each_atom's_nearest_in_the_slab_ang": ["Ti 2.55, Ti 2.61", "Ti 2.68, Ti 2.73", "Ti 2.60, Ti 2.64", "Ti 2.60, Ti 2.75, Ti 2.83", "Ti 2.56, Ti 2.71", "Ti 3.43"], "heights_over_the_clean_slab's_highest_atom_but_H_ang": [2.12, 2.2, 2.15, 2.17, 2.21, 3.49], "largest_move_of_a_slab_atom_but_H_ang": 0.16, "bader_charge_e": -2.74, "atoms'_Hirshfeld_moments_muB": [0.0, 0.0, 0.0, 0.0, 0.0, 0.0], "moment_of_the_cell_muB": 0.0, "work_function_eV": 3.78, "binding_within_the_cluster_lifted_off_and_frozen_eV": 26.61, "binding_of_that_frozen_cluster_to_the_slab_eV": 18.66, "distance_to_its_periodic_image_ang": 6.1, "atoms_from_its_middle_ang": ["W 0.59 -2.19 -0.27", "W 2.09 -0.18 -0.19", "W 0.88 2.11 -0.24", "W -1.79 1.29 -0.22", "W -1.70 -1.30 -0.18", "W -0.06 0.27 1.10"], "nearest_slab_atoms_ang": ["Ti 1.89 -1.74 -2.42", "Ti -0.59 -0.28 -2.24", "Ti -3.19 1.21 -2.41", "Ti 1.92 1.23 -2.46", "Ti -0.64 -3.18 -2.35", "Ti -0.65 2.63 -2.33", "Ti -3.19 -1.73 -2.40", "Ti 1.90 4.20 -2.36", "Ti 4.45 -0.26 -2.38", "N 0.19 -1.76 -3.55"]}}, "lone_adatom": {"binding_against_the_free_atom_eV": {"PBEsol": 6.28, "r²SCAN+rVV10": 5.4, "RPBE": 5.09}, "in_PBEsol": {"each_atom's_nearest_in_the_slab_ang": ["Ti 2.48, Ti 2.48, Ti 2.48"], "heights_over_the_clean_slab's_highest_atom_but_H_ang": [1.85], "largest_move_of_a_slab_atom_but_H_ang": 0.09, "bader_charge_e": -0.87, "atoms'_Hirshfeld_moments_muB": [-0.4], "moment_of_the_cell_muB": 3.4, "work_function_eV": 4.37}}, "free_atom's_unpaired_electrons": {"PBEsol": 6.0, "r²SCAN+rVV10": 6.0, "RPBE": 6.0}, "bulk_metal_cohesive_energy_eV": {"PBEsol": 9.14, "r²SCAN+rVV10": 8.35, "RPBE": 7.66}, "clean_slab_in_PBEsol": {"work_function_eV": 4.6}, "other_runs": "Those of the lone adatom, the clean slab and the other references are in this pair's record of two atoms, and each smaller cluster's in its own.", "notes_on_the_results": {"doubts": ["Under the lone adatom, the slab's own moment changed by -3 μB in PBEsol.", "Under the flat cluster of 5, the slab's own moment changed by -7 μB in PBEsol.", "Under the heaped cluster of 5, the slab's own moment changed by -7 μB in PBEsol.", "With 6 W a learned potential gave a lower structure that came too near its periodic image, such as an endless chain, so a larger cell may hold a lower and longer shape.", "The program questioned the state or energy of the lone adatom in PBEsol (unconfirmed_state), the lone adatom in r²SCAN+rVV10 (unconfirmed_state), the lone adatom in RPBE (unconfirmed_state), the flat cluster of 5 in r²SCAN+rVV10 (unconfirmed_state) and the heaped cluster of 5 in r²SCAN+rVV10 (unconfirmed_state).", "The clean slab is magnetic in PBEsol, r²SCAN+rVV10 and RPBE, which may be an artefact, and the energies there include whatever of that magnetism the metal quenches."]}, "run_times": ["relaxations with a learned potential, and not DFT, 5 runs (102 atoms): 1 to 24 s each on one shared H100.", "search for a cluster's structures on the learned potential PET-MAD-S v1.6.0 (102 atoms): 784 s on 8 vCPUs (AMD EPYC).", "search for a cluster's structures on the learned potential PET-OMat-S v1.0.0 (102 atoms): 501 s on 8 vCPUs (AMD EPYC).", "PBEsol points of a first look at a cluster, in the DFT code, 11 runs (102 atoms): 136 to 193 s each on 16 vCPUs (AMD EPYC).", "PBEsol points of a first look at a cluster (first steps chosen on PET-MAD-S v1.6.0, corrected to them), in the DFT code, 6 runs (102 atoms): 169 to 219 s each on 16 vCPUs (AMD EPYC).", "PBEsol points of a first look at a cluster (first steps chosen on PET-OMat-S v1.0.0, corrected to them), in the DFT code, 4 runs (102 atoms): 146 to 191 s each on 16 vCPUs (AMD EPYC).", "PBEsol points that relax a cluster (first steps chosen on PET-MAD-S v1.6.0, corrected to them), in the DFT code, 2 runs (102 atoms): 219 to 290 s each on 16 vCPUs (AMD EPYC).", "PBEsol points that relax a cluster, in the DFT code, 4 runs (102 atoms): 58 to 156 s each on 16 vCPUs (AMD EPYC).", "PBEsol points that relax a cluster (first steps chosen on PET-OMat-S v1.0.0, corrected to them), in the DFT code (102 atoms): 359 s on 16 vCPUs (AMD EPYC).", "PBEsol points that relax a cluster, with the search for lower states, in the DFT code, 2 runs (102 atoms): 337 to 390 s each on 32 vCPUs (AMD EPYC).", "PBEsol points that relax a cluster, with the search for lower states (first steps chosen on PET-MAD-S v1.6.0, corrected to them), in the DFT code (102 atoms): 332 s on 32 vCPUs (AMD EPYC).", "r²SCAN+rVV10 points that relax a cluster, with the search for lower states, in the DFT code (102 atoms): 1,531 s on 32 vCPUs (AMD EPYC).", "RPBE points that relax a cluster, with the search for lower states, in the DFT code (102 atoms): 521 s on 32 vCPUs (AMD EPYC).", "PBEsol single points of a cluster lifted off its slab, with the search for lower states, in the DFT code, 2 runs (6 atoms): 48 to 117 s each on 8 vCPUs (AMD EPYC).", "r²SCAN+rVV10 points that relax a cluster, with the search for lower states (first steps chosen on PET-MAD-S v1.6.0, corrected to them), in the DFT code (102 atoms): 1,078 s on 32 vCPUs (AMD EPYC).", "RPBE points that relax a cluster, with the search for lower states (first steps chosen on PET-MAD-S v1.6.0, corrected to them), in the DFT code (102 atoms): 919 s on 32 vCPUs (AMD EPYC)."]}